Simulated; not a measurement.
{"series": "Pairs of Si on a site of Ga with a defect on a site of Ga in β-Ga2O3, at the charge +1", "what_changes": "the partner", "about": "These values are gathered from the members' own records, and the series may have further members that aren't given here. A pair of members is compared in the methods that have both. The methods disagree on it if two put it in opposite orders, each by more than any stated margin, and it's otherwise too close to tell if one is within that margin. Signs are counted likewise. A percentage is null where the mean size is within the margin. Agreement between methods doesn't show that they're right.", "quantities": [{"quantity": "the relaxation volume with the Fermi level tied to the conduction band's edge, in Å³", "methods_and_checks": ["Plane-wave PAW DFT, from supercells' stresses, with each method on its own lattice. Against measurements, and as a share of their mean size, HSE06 missed the volumes of 12 dopants in Si, Ge, GaAs and diamond by 20% on average, the pressure shifts of 16 levels in Si, Ge, GaAs and InP by 19%, and the traceless dipoles of 6 defects in Si and diamond by 26%, with every clear sign right. Most of those levels' shifts are largely the band's own. No other host was checked, and so no oxide or nitride."], "members": [{"member": "Be on a site of Ga", "HSE06": -3.3, "DD-r²SCAN": -3.1, "r²SCAN": -4.5}, {"member": "Ca on a site of Ga", "HSE06": 16.2, "DD-r²SCAN": 15.9, "HSEsol": 14.9}, {"member": "Fe on a site of Ga", "HSE06": 4.7, "DD-r²SCAN": 4.7, "r²SCAN": 4.4}, {"member": "Li on a site of Ga", "HSE06": 5.2, "DD-r²SCAN": 5.0, "r²SCAN": 4.3}, {"member": "Mg on a site of Ga", "HSE06": 6.8, "DD-r²SCAN": 6.7, "HSEsol": 6.5}, {"member": "Zn on a site of Ga", "HSE06": 6.9, "DD-r²SCAN": 6.8, "r²SCAN": 5.6}], "agreement": {"margin": 0.7, "all methods": {"on_each_member's_sign": {"agree": 6, "disagree": 0}, "on_each_pair's_order": {"agree": 13, "disagree": 0, "too_close_to_tell": 2}}, "DD-r²SCAN against HSE06": {"on_each_member's_sign": {"agree": 6, "disagree": 0}, "on_each_pair's_order": {"agree": 13, "disagree": 0, "too_close_to_tell": 2}, "mean_difference": -0.0833, "mean_absolute_difference_as_percent_of_the_mean_size": 2.1, "mean_absolute_difference_in_changes_between_members_as_percent_of_their_mean_size": 2.9}, "r²SCAN against HSE06": {"on_each_member's_sign": {"agree": 4, "disagree": 0}, "on_each_pair's_order": {"agree": 5, "disagree": 0, "too_close_to_tell": 1}, "mean_difference": -0.925, "mean_absolute_difference_as_percent_of_the_mean_size": 18.4, "mean_absolute_difference_in_changes_between_members_as_percent_of_their_mean_size": 10.6}, "HSEsol against HSE06": {"on_each_member's_sign": {"agree": 2, "disagree": 0}, "on_each_pair's_order": {"agree": 1, "disagree": 0}, "mean_difference": -0.8, "mean_absolute_difference_as_percent_of_the_mean_size": 7.0, "mean_absolute_difference_in_changes_between_members_as_percent_of_their_mean_size": 10.6}}}]}